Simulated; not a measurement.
{"film": "amorphous In–Ga–Zn oxide (In:Ga:Zn = 4:1:1)", "defect": "an added O₂ molecule", "series": "O₂ molecules in amorphous In–Ga–Zn oxide (In:Ga:Zn = 4:1:1), from site to site", "method": "Plane-wave PAW DFT in our DFT code, at the one k-point (¼, ¼, ¼) and at the film's own fixed lattice. r²SCAN found the structures, with the middle of a smooth cutoff at 330 eV in the searches and then at 540 eV. HSE06, DD-PBE0 and HISS are single points at those structures, at 510 eV. DD-PBE0 has 1/ε∞ = 0.257 of exact exchange, by the film's calculated ε∞, and HISS is a double range-separated hybrid. An even number of electrons was relaxed without spin, and then tested for a lower magnetic state in r²SCAN, but not in the hybrids. \"HSE06, relaxed\" is no single point, but has each structure converged again in HSE06. At each charge DFT relaxed starting structures about the site. Where a first round of those gave a form of the wanted sort, with an even number of electrons, a learned potential proposed more. The lowest form of that sort was taken, which needn't be the lowest in the cell. Where hops were searched, it then settled, step by step, into any lower minimum that it reaches with its charge kept, either over less than 0.2 eV or, if that minimum is no hop away, by a way no higher than its lowest hop. The film wasn't annealed about it. The two added O stay bonded: as a molecule at 0, a superoxide at −1 and a peroxide at −2. Unlike other even forms, the molecule was relaxed with spin, as a triplet, and has to keep at least 1.4 of its spin of 2 on its own atoms. Two separate added O may lie lower, and so may the charge −4, as two oxide ions. The first starts lay within about 3.5 Å of the chosen O, and were followed wherever they relaxed to. No dispersion correction was added, which would lower a molecule's energy in the film. Its turning and rattling are treated as harmonic vibrations, which is crude in a wide void. A hop moves the defect by over 1.5 Å, or changes which anions are bonded to each other. It keeps its charge all the way, and in r²SCAN has a barrier back of at least 0.15 eV. Ways on which the charge leaves for a band weren't aimed at, and don't count. A hop may only cross the void that it's in, and leaving that can take several times as much, so the lowest doesn't show how mobile it is. It starts beside its cell's widest void, so the barriers to leaving that are probably higher than those between narrower places. Only the triplet's moves to other voids were aimed at, and at most sites only to those in which the molecule has at least 1.6 of its spin. That shuts out narrow voids, and any where it shares its spin with the film's O. A way counts if it keeps 1.4 at every minimum, though it may have less at a saddle. Splitting, or bonding to the film's O as a singlet, may be easier. A hop's barrier is r²SCAN's highest saddle over the start, with no zero-point energy or correction for images. Where it has several, those within 0.1 eV of that one were tested too, and some lower ones, as where its prefactor is large. Its rate adds the waiting time over any of them that lengthens the wait by a quarter or more in some method. An untested one may still be the slowest. A rate is along that one way, and counts no time in any minimum but the start. A hop's end may fall further. A single hop may be undone, so these aren't the activation energies of diffusion. Climbing-image nudged elastic bands (NEBs) ran towards the likeliest neighbouring minima. A saddle was sought at each hump, and any that converged was relaxed down both sides, until saddles, or NEBs with no hump, joined the two ends, or a few rounds had run. The lowest hops found are given, with each sort of end in turn. Rates are from harmonic transition-state theory with quantum modes and no thermal expansion, times Skodje and Truhlar's tunnelling factor for a parabolic barrier. A prefactor is one saddle's rate divided by exp(−barrier/kT), so it includes the zero-point energy, which the barrier leaves out. Every method's rate has r²SCAN's prefactor, in which any other mode within 15 cm⁻¹ of zero counts as 15. The modes are the whole cell's, at the lower cutoff. Structures and charges are r²SCAN's. A way that was still unjoined after a few rounds of NEBs was dropped, unless those put it under every joined hop, in which case more were run. In, Ga and Zn count as bonded to O, F or N within 2.65, 2.35 and 2.5 Å, and to Cl within 0.35 more. Two anions are bonded within 2.1 Å, or 2.3 with Cl. A metal's count of O leaves out an added O₂. Its bond to O is broken or made if it passes that length by 0.15 Å on both sides.", "film's_making": "The film is modelled by 7 cubic, periodic and stoichiometric cells of 174 atoms, with no surface and no hydrogen of their own. A learned potential cooled each from a melt, at 10 K/ps from 1,900 to 700 K, at no pressure. 1 more of this film's cells was dropped for beginning to crystallise. r²SCAN relaxed the cells to zero pressure, though a cube keeps a shear stress of about 1 GPa, and aged them: it put a vacancy (neutral, and +2) or a proton at each O, or a hydride beside each metal atom, relaxed, undid that and relaxed again, and kept any form that was over 0.04 eV lower with no O–O or metal–metal bond. A wider search can still find lower ones. A sputtered or ALD film isn't made so, and its structure may differ.", "known_errors": "At 14 sites of seven such defects in two compositions, r²SCAN's search was repeated with about twice the starts and paths. Two, of F and Cl in an O's place, found lower starts and hadn't ended. Of the others' 14 lowest barriers, eight stayed within 0.05 eV, and six fell, by 3 to 23%, so a lower hop is often missed. Converged again in cells four times as large, in r²SCAN at the lower cutoff, 13 barriers moved by 0.06 eV (root mean square; 4% of their mean), and one of them by about 20%. Another, which moves 26 atoms, didn't converge there. At the same structures, 94 r²SCAN barriers, none of them O₂'s, differed in VASP by 0.05 eV (root mean square; 4% of their mean), and the oxide ion's by 9%. Against the RPA at the same structures, 131 barriers of F, Cl, N₂ and the oxide ion differed by 8% in r²SCAN, 4% in HSE06, 5% in DD-PBE0 and 14% in HISS (root mean squares, over their mean of 1.3 eV). These defects' prefactors weren't tested, and nor was the harmonic approximation.", "lab_check": "We know of no measured barrier or rate that is surely this defect's, so these values are unchecked.", "cell": {"atoms": "In48 Ga12 Zn12 O102", "side_Å": 13.23, "film's_density_g/cm³": 6.37}, "site": "cell 2, site 165, an O that was chosen beside its cell's widest void", "charges": [{"charge": "0", "start": {"it_is": "a triplet O₂ molecule", "bonds": ["O–O at 1.206 Å"], "its_anions": [{"atom": "O", "its_metals_(and_how_many_O_each_has)": "none", "Bader_charge_e": -0.08, "spin": 0.89}, {"atom": "O", "its_metals_(and_how_many_O_each_has)": "none", "Bader_charge_e": -0.03, "spin": 0.94}]}, "other_charges'_lowest_forms,_with_electrons_at_the_conduction_edge": {"−1": {"away_Å": 3.0, "over_this_start,_with_that_move_but_no_barrier_eV": {"r²SCAN": -0.28, "HSE06": -0.4, "DD-PBE0": -0.73, "HISS": -0.89, "HSE06, relaxed": -0.44}}, "−2": {"away_Å": 3.3, "over_this_start,_with_that_move_but_no_barrier_eV": {"r²SCAN": -0.8, "HSE06": -1.08, "DD-PBE0": -1.75, "HISS": -1.94, "HSE06, relaxed": -1.13}}}, "search": "12 relaxations at neighbouring places, 3 NEBs and 2 saddles, some of which may be the same", "hops": [{"hop": "O₂ moves to another place", "its_move_Å": 5.47, "saddles_on_the_way": 2, "film's_change": {"furthest_move": "O by 5.71 Å", "move_over_0.5_Å": "3 O"}, "saddle": {"its_unstable_mode_moves_most": "O", "bonds": ["O–O at 1.241 Å"], "its_anions": [{"atom": "O", "its_metals_(and_how_many_O_each_has)": "In at 2.36 Å (5 O), Zn at 2.45 Å (4 O)", "Bader_charge_e": -0.19, "spin": 0.75}, {"atom": "O", "its_metals_(and_how_many_O_each_has)": "In at 2.61 Å (6 O)", "Bader_charge_e": -0.08, "spin": 0.86}], "moving_O's_metals": "In at 2.61 Å (6 O)", "atoms_within_3.5_Å_of_the_moving_O_xyz": "O 0.00 0.00 0.00; O -0.31 -1.18 0.22; O -0.79 -0.52 -2.20; O 1.01 0.53 2.14; O -2.20 0.59 1.07; Zn -0.84 -0.14 2.37; In -2.14 1.01 -1.11; Ga 2.36 -0.13 1.11; In 0.89 -1.87 -1.69; O 2.09 -1.75 0.23; O -0.61 2.71 -0.40; O 2.78 0.89 -0.37; O -1.28 -2.09 2.36", "imaginary_wavenumber_cm⁻¹": 101}, "end": {"it_is": "a triplet O₂ molecule", "bonds": ["O–O at 1.220 Å"], "its_anions": [{"atom": "O", "its_metals_(and_how_many_O_each_has)": "none", "Bader_charge_e": -0.1, "spin": 0.86}, {"atom": "O", "its_metals_(and_how_many_O_each_has)": "Zn at 2.49 Å (3 O)", "Bader_charge_e": -0.13, "spin": 0.84}]}, "end_over_the_start_eV": {"r²SCAN": 0.95, "HSE06": 1.18, "DD-PBE0": 1.19, "HISS": 1.39, "HSE06, relaxed": 1.14}, "barrier_eV": {"r²SCAN": 1.6, "HSE06": 1.87, "DD-PBE0": 1.88, "HISS": 2.08}, "barrier's_range_across_methods": {"eV": 0.48, "percent_of_their_mean": 26}, "zero-point_change_eV": -0.02, "rates": {"100 °C": {"prefactor_THz": 1.7, "log10_of_the_rate_per_second": {"r²SCAN": -9.4, "HSE06": -13.0, "DD-PBE0": -13.1, "HISS": -15.9}, "range_in_decades": 6.5}, "250 °C": {"prefactor_THz": 1.4, "log10_of_the_rate_per_second": {"r²SCAN": -3.3, "HSE06": -5.8, "DD-PBE0": -5.9, "HISS": -7.9}, "range_in_decades": 4.6}, "400 °C": {"prefactor_THz": 1.3, "log10_of_the_rate_per_second": {"r²SCAN": 0.1, "HSE06": -1.9, "DD-PBE0": -2.0, "HISS": -3.5}, "range_in_decades": 3.6}}, "notes": ["At the saddle, a run in relaxed HSE06 failed."]}], "notes": ["In r²SCAN, HSE06, DD-PBE0, HISS and relaxed HSE06, another charge's lowest form lies under the top of every hop that was found, so it may sooner change its charge in a film that has free electrons. Doing so in place may take more."]}], "note_on_the_runs": "A run of rough relaxations has up to four, with the time of all and the steps of the longest.", "run_times": ["rough r²SCAN relaxations of a search, in our DFT code, 3 runs (176 atoms): 1,231 to 2,444 s each on 8 vCPUs (AMD EPYC, Intel Xeon).", "rough r²SCAN bands, with their saddles and descents, in our DFT code, 3 runs (176 atoms): 629 to 2,243 s each on 8 vCPUs (AMD EPYC).", "r²SCAN saddle search and single point, in our DFT code (176 atoms): 639 s on 16 vCPUs (AMD EPYC).", "single points in HSE06, DD-PBE0, HISS, with the search for lower states, in our DFT code, 2 runs (176 atoms): 243 to 305 s each on one H100.", "r²SCAN relaxation and single point, in our DFT code (176 atoms): 491 s on 16 vCPUs (AMD EPYC).", "HSE06 relaxation and single point, in our DFT code (176 atoms): 78 s on one H100.", "the whole cell's rough r²SCAN force constants, by finite differences, in our DFT code, 2 runs (176 atoms): 359 to 376 s each on one H100."]}